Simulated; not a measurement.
{"series": "Pairs of Li on a site of Zn with a defect on a site of O in crystalline InGaZnO4 with Ga and Zn ordered, at the charge -1", "what_changes": "the partner", "about": "These values are gathered from the members' own records, and the series may have further members that aren't given here. A pair of members is compared in the methods that have both. The methods disagree on it if two put it in opposite orders, each by more than any stated margin, and it's otherwise too close to tell if one is within that margin. Signs are counted likewise. A percentage is null where the mean size is within the margin. Agreement between methods doesn't show that they're right.", "quantities": [{"quantity": "the relaxation volume with the Fermi level tied to the valence band's edge, in Å³", "methods_and_checks": ["Plane-wave PAW DFT, from supercells' stresses, with each method on its own lattice. Against measurements, and as a share of their mean size, HSE06 missed the volumes of 12 dopants in Si, Ge, GaAs and diamond by 20% on average, the pressure shifts of 16 levels in Si, Ge, GaAs and InP by 19%, and the traceless dipoles of 6 defects in Si and diamond by 26%, with every clear sign right. Most of those levels' shifts are largely the band's own. No other host was checked, and so no oxide or nitride."], "members": [{"member": "N on a site of O", "HSE06": -1.0, "DD-r²SCAN": -0.8, "r²SCAN": -1.4}, {"member": "a vacancy of O", "HSE06": -3.7, "DD-r²SCAN": -4.1, "r²SCAN": -4.0}], "agreement": {"margin": 0.7, "all methods": {"on_each_member's_sign": {"agree": 2, "disagree": 0}, "on_each_pair's_order": {"agree": 1, "disagree": 0}}, "DD-r²SCAN against HSE06": {"on_each_member's_sign": {"agree": 2, "disagree": 0}, "on_each_pair's_order": {"agree": 1, "disagree": 0}, "mean_difference": -0.1, "mean_absolute_difference_as_percent_of_the_mean_size": 12.8, "mean_absolute_difference_in_changes_between_members_as_percent_of_their_mean_size": 22.2}, "r²SCAN against HSE06": {"on_each_member's_sign": {"agree": 2, "disagree": 0}, "on_each_pair's_order": {"agree": 1, "disagree": 0}, "mean_difference": -0.35, "mean_absolute_difference_as_percent_of_the_mean_size": 14.9, "mean_absolute_difference_in_changes_between_members_as_percent_of_their_mean_size": 3.7}}}]}